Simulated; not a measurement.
{"formula": "Ag2MgZr2F14", "space_group": "C2/m", "property": "Bader charges", "method": {"name": "r²SCAN, with Bader's analysis of the density", "program": "our DFT code", "known_error": "In our tests on over 100 crystals, our DFT code's and VASP's mean charges of an element differed by 0.01 e in the median, and by about 0.3 e at most, in perchlorates, where our DFT code's match a calculation with all the electrons."}, "notes": ["Sites are numbered by element in the order of the structure's list, and are given only where an element's atoms differ by 0.05 e or more.", "A Bader charge is not an oxidation state: in a salt it's usually smaller, and in an alloy it also counts how the atoms share the space.", "Our own script averages the atoms' charges, and gives any maximum of the density on a bond between two like atoms of a non-metal or metalloid to those atoms.", "The remaining notes are on the crystal's structure and ground state.", "r²SCAN can choose the wrong magnetic order, or give one to a crystal that really has none."], "caution": "The crystal's structure or ground state is in some doubt; see the notes after the results.", "values": {"mean_charges_e": {"Ag": 1.33, "Mg": 1.81, "Zr": 2.91, "F": -0.74}, "charges_of_unlike_sites_e": {"F1": -0.75, "F2": -0.59, "F3": -0.78, "F4": -0.71, "F5": -0.8, "F6": -0.69}, "mean_basin_volumes_Å3": {"Ag": 15.3, "Mg": 4.5, "Zr": 9.5, "F": 15.3}}, "structure": {"cell": {"a": 8.971, "b": 6.626, "c": 9.157, "beta": 91.02}, "sites": [["Ag", "4i", 0.1921, 0, 0.3872], ["Mg", "2a", 0, 0, 0], ["Zr", "4i", 0.3899, 0, 0.7965], ["F", "2b", 0, 0.5, 0], ["F", "2c", 0, 0, 0.5], ["F", "4i", 0.1892, 0, 0.8889], ["F", "4i", 0.4026, 0, 0.2863], ["F", "8j", 0.0848, 0.2019, 0.1396], ["F", "8j", 0.1855, 0.3198, 0.3779]], "relaxed_in": "r²SCAN", "starting_structure": "a guess, made by putting other elements into another crystal's structure, and relaxing or resizing it with learned potentials"}, "ground_state": {"method": "r²SCAN", "program": "our DFT code", "energy_above_hull_meV_per_atom": 3, "magnetic_order": "antiferromagnetic"}, "notes_on_the_results": {"notes": ["The remaining notes are on the crystal's structure and ground state.", "Without a U, the gap in r²SCAN of a compound with moments on an open d shell can be several times too narrow."]}, "run_times": {"this_property": ["Our DFT code, r²SCAN single point with Bader charges (38 atoms, 96 k-points, spin-polarised): 2.6 min on 16 vCPUs (AMD EPYC)."]}}